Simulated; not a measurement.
{"formula": "SrIn2N2", "space_group": "P6_3/mmc", "property": "infrared spectrum", "method": {"name": "r²SCAN, from the harmonic vibrations at Γ and the Born charges", "program": "dft", "known_error": "In our tests of r²SCAN on 200 measured infrared and Raman lines of 41 crystals, half of the frequencies were within 1.6% and nine in ten within 7%, soft ones worst, but no intensity was compared with a measurement."}, "notes": ["By symmetry, the optical modes are 2A1g + 2E1g + 2E2g, seen in Raman spectra alone; 2A2u + 2E1u, seen in infrared spectra alone; and 2B1g + 3B2u + 3E2u, seen in neither.", "Only a few kinds of bond are examined in naming a mode's motion, so it may also stretch others.", "The lines are at their harmonic, transverse frequencies. Stability away from Γ wasn't calculated. Intensities are areas, averaged over directions and for a mole of the formula as it's written. A relative one has the largest as 100, and is null where symmetry forbids the line. Brackets give the direction of the field that is absorbed. Only the main shares of the kinetic energy are given."], "values": {"infrared_active_lines": 4, "strongest_line_cm-1": 368, "its_intensity_km_per_mol": 3626, "total_intensity_km_per_mol": 5684, "highest_polar_longitudinal_frequency_cm-1": 515, "lines": [{"frequency_cm-1": 39, "symmetry": "E2u", "relative_intensity": null, "raman_active": false, "kinetic_energy": "In 65%, Sr 28%"}, {"frequency_cm-1": 65, "symmetry": "E2g", "relative_intensity": null, "raman_active": true, "kinetic_energy": "In 95%"}, {"frequency_cm-1": 73, "symmetry": "E1g", "relative_intensity": null, "raman_active": true, "kinetic_energy": "In 96%"}, {"frequency_cm-1": 111, "symmetry": "E2u", "relative_intensity": null, "raman_active": false, "kinetic_energy": "Sr 70%, In 30%"}, {"frequency_cm-1": 112, "symmetry": "E1u (⊥ c)", "relative_intensity": 0, "raman_active": false, "kinetic_energy": "Sr 73%, In 27%"}, {"frequency_cm-1": 112, "symmetry": "B1g", "relative_intensity": null, "raman_active": false, "kinetic_energy": "In 95%"}, {"frequency_cm-1": 118, "symmetry": "B2u", "relative_intensity": null, "raman_active": false, "kinetic_energy": "Sr 48%, In 43%"}, {"frequency_cm-1": 189, "symmetry": "A1g", "relative_intensity": null, "raman_active": true, "kinetic_energy": "In 94%"}, {"frequency_cm-1": 208, "symmetry": "A2u (∥ c)", "relative_intensity": 6, "raman_active": false, "kinetic_energy": "Sr 75%, In 23%"}, {"frequency_cm-1": 240, "symmetry": "B2u", "relative_intensity": null, "raman_active": false, "kinetic_energy": "In 52%, Sr 48%"}, {"frequency_cm-1": 340, "symmetry": "A2u (∥ c)", "relative_intensity": 51, "raman_active": false, "kinetic_energy": "N 90%", "motion": "stretches In–N"}, {"frequency_cm-1": 368, "symmetry": "E1u (⊥ c)", "relative_intensity": 100, "raman_active": false, "kinetic_energy": "N 92%", "motion": "stretches In–N"}, {"frequency_cm-1": 369, "symmetry": "E2u", "relative_intensity": null, "raman_active": false, "kinetic_energy": "N 93%", "motion": "stretches In–N"}, {"frequency_cm-1": 387, "symmetry": "E2g", "relative_intensity": null, "raman_active": true, "kinetic_energy": "N 95%", "motion": "stretches In–N"}, {"frequency_cm-1": 388, "symmetry": "E1g", "relative_intensity": null, "raman_active": true, "kinetic_energy": "N 96%", "motion": "stretches In–N"}, {"frequency_cm-1": 494, "symmetry": "B1g", "relative_intensity": null, "raman_active": false, "kinetic_energy": "N 95%", "motion": "stretches In–N"}, {"frequency_cm-1": 496, "symmetry": "A1g", "relative_intensity": null, "raman_active": true, "kinetic_energy": "N 94%", "motion": "stretches In–N"}, {"frequency_cm-1": 499, "symmetry": "B2u", "relative_intensity": null, "raman_active": false, "kinetic_energy": "N 91%", "motion": "stretches In–N"}]}, "structure": {"cell": {"a": 3.51, "c": 16.485}, "sites": [["Sr", "2a", 0, 0, 0], ["In", "4f", "1/3", "2/3", 0.1652], ["N", "4f", "1/3", "2/3", 0.6019]], "relaxed_in": "r²SCAN", "starting_structure": "a guess, made by putting other elements into another crystal's structure, and relaxing or resizing it with learned potentials"}, "ground_state": {"method": "r²SCAN", "program": "dft", "energy_above_hull_meV_per_atom": 0, "magnetic_order": "none"}, "notes_on_the_results": {"notes": ["The Born charges, as means over directions and each element's atoms, are 2.79 for Sr, 2.12 for In and −3.52 for N. A line's dipole needn't follow from the mean Born charges, since their principal values run from 2.20 to 3.99 for Sr and from 1.63 to 2.36 for In.", "The remaining notes are on the crystal's structure and ground state.", "At its size, the gap in r²SCAN is typically 20 to 40% too narrow, by our tests, and can be under half the real one."]}, "run_times": {"this_property": ["r²SCAN DFPT Γ-point phonons, permittivity and Born charges with their ground state (10 atoms, 363 k-points, further k-points of its own for the field's response): 62 s on 16 vCPUs (Intel Xeon)."]}}